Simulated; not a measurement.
{"series": "Ordered monolayers: R–NH₂ → RNH₂*; bare ZrN(100); 3.82 molecules per nm²", "what_changes": "the tail", "about": "These values are gathered from the members' own records, and the series may have further members that aren't given here. A pair of members is compared in the methods that have both. The methods disagree on it if two put it in opposite orders, each by more than any stated margin, and it's otherwise too close to tell if one is within that margin. Signs are counted likewise. A percentage is null where the mean size is within the margin. Agreement between methods doesn't show that they're right.", "quantities": [{"quantity": "the energy of the equation, per molecule, in eV", "methods_and_checks": ["Plane-wave PAW DFT in VASP 6.6.1, at 0 K with no vibrations. rev-vdW-DF2 relaxed the structures, and r²SCAN+rVV10, optB88-vdW and BEEF-vdW are single points on those. This slab is thin: with four more planes, one layer's change of work function went from 0.13 to 0.28 eV, and the energy moved by at most 0.05 eV (4%). These calculations missed our marks against measured monolayers, as their changes of work function are off by 69 to 87%, mostly too negative, and their energies are unchecked. A second, harder search of 55 random layers found a packing over 0.1 eV lower for 3 of them, by up to 0.3 eV (16%). It moved their changes of work function, which depend strongly on the packing, by about 0.14 eV (12%) on average, and by up to 1.6 eV."], "members": [{"member": "R = butyl", "rev-vdW-DF2": -1.22, "r²SCAN+rVV10": -1.31, "optB88-vdW": -1.39, "BEEF-vdW": -0.88}, {"member": "R = phenyl", "rev-vdW-DF2": -1.21, "r²SCAN+rVV10": -1.37, "optB88-vdW": -1.4, "BEEF-vdW": -0.75}, {"member": "R = octyl", "rev-vdW-DF2": -1.56, "r²SCAN+rVV10": -1.66, "optB88-vdW": -1.88}, {"member": "R = 1H,1H,2H,2H-perfluorodecyl", "rev-vdW-DF2": -1.57, "r²SCAN+rVV10": -1.83, "optB88-vdW": -2.11, "BEEF-vdW": -1.48}, {"member": "R = dodecyl", "rev-vdW-DF2": -1.9, "r²SCAN+rVV10": -2.02, "optB88-vdW": -2.35, "BEEF-vdW": -1.4}, {"member": "R = octadecyl", "rev-vdW-DF2": -2.44, "r²SCAN+rVV10": -2.58, "optB88-vdW": -3.12, "BEEF-vdW": -1.8}]}, {"quantity": "the change of work function, in eV"}]}